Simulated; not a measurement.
{"series": "Adsorption of chlorinating gases on bare amorphous InGaZnO₄", "what_changes": "the gas", "about": "These values are gathered from the members' own records, and the series may have further members that aren't given here. A pair of members is compared in the methods that have both. The methods disagree on it if two put it in opposite orders, each by more than any stated margin, and it's otherwise too close to tell if one is within that margin. Signs are counted likewise. A percentage is null where the mean size is within the margin. Agreement between methods doesn't show that they're right.", "quantities": [{"quantity": "adsorption energy, in eV", "methods_and_checks": ["Plane-wave PAW DFT, with one adsorbate in a periodic slab's cell. A learned potential proposed the poses, r²SCAN+rVV10 relaxed the best, and the other functionals took its lowest structure, which they relaxed again on metals and left as it was elsewhere, so another form may be lower in them. Each value is for the lowest structure found in which the adsorbate stays whole, counted from the clean slab and the free adsorbate, and is negative for binding. A member that reacted in every start, or in effect in its lowest structure, is missing. Reactions weren't searched for and no barrier was calculated, so a member with no remark on a lower product may be only metastable too. Members can also differ in their cell, as each one's coverage shows, and unlike surfaces in their slab's thickness and in how fully they're ended."], "members": [{"member": "HCl", "note": "0.9 per nm²; hydrogen-bonded, reaching below the outermost atoms; the search also met a lower product of a reaction, at -2.61 eV in r²SCAN+rVV10; its class is unchecked against measurements; its own record has a doubt. ", "r²SCAN+rVV10": -0.35, "rev-vdW-DF2": -0.21, "RPBE-D3": -0.19, "HSE06-D3": -0.28, "ωB97M-V": -0.27}, {"member": "Cl2", "note": "0.9 per nm²; Cl bonded to the surface's Zn at 2.40 Å, with 1 Cl–Cl bond much stretched; the search also met a lower product of a reaction, at -1.80 eV in r²SCAN+rVV10; its class is unchecked against measurements; its own record has a doubt", "r²SCAN+rVV10": -1.09, "rev-vdW-DF2": -0.89, "RPBE-D3": -0.69, "HSE06-D3": -0.81, "ωB97M-V": -0.59}, {"member": "BCl3", "note": "0.9 per nm²; B bonded to the surface's O at 1.41 Å, with 1 B–Cl bond much stretched, reaching below the outermost atoms; the search also met a lower product of a reaction, at -3.30 eV in r²SCAN+rVV10; its class is unchecked against measurements; its own record has a doubt", "r²SCAN+rVV10": -2.34, "rev-vdW-DF2": -1.98, "RPBE-D3": -1.82, "HSE06-D3": -2.4, "ωB97M-V": -2.39}], "agreement": {"margin": 0.05, "all methods": {"on_each_member's_sign": {"agree": 3, "disagree": 0}, "on_each_pair's_order": {"agree": 3, "disagree": 0}}, "rev-vdW-DF2 against r²SCAN+rVV10": {"on_each_member's_sign": {"agree": 3, "disagree": 0}, "on_each_pair's_order": {"agree": 3, "disagree": 0}, "mean_difference": 0.233, "mean_absolute_difference_as_percent_of_the_mean_size": 18.5, "mean_absolute_difference_in_changes_between_members_as_percent_of_their_mean_size": 11.1}, "RPBE-D3 against r²SCAN+rVV10": {"on_each_member's_sign": {"agree": 3, "disagree": 0}, "on_each_pair's_order": {"agree": 3, "disagree": 0}, "mean_difference": 0.36, "mean_absolute_difference_as_percent_of_the_mean_size": 28.6, "mean_absolute_difference_in_changes_between_members_as_percent_of_their_mean_size": 18.1}, "HSE06-D3 against r²SCAN+rVV10": {"on_each_member's_sign": {"agree": 3, "disagree": 0}, "on_each_pair's_order": {"agree": 3, "disagree": 0}, "mean_difference": 0.0967, "mean_absolute_difference_as_percent_of_the_mean_size": 10.8, "mean_absolute_difference_in_changes_between_members_as_percent_of_their_mean_size": 17.1}, "ωB97M-V against r²SCAN+rVV10": {"on_each_member's_sign": {"agree": 3, "disagree": 0}, "on_each_pair's_order": {"agree": 3, "disagree": 0}, "mean_difference": 0.177, "mean_absolute_difference_as_percent_of_the_mean_size": 16.7, "mean_absolute_difference_in_changes_between_members_as_percent_of_their_mean_size": 27.6}}}]}